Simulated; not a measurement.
{"formula": "Hf4VN4", "space_group": "I4/m", "property": "plasma frequency and Fermi velocity", "method": {"name": "r²SCAN", "program": "The DFT code and BoltzTraP2 26.3.1", "known_error": "In our tests on 28 metals, its plasma frequencies missed the measured ones by 13% in the median and were mostly too high, most of all in the magnets Fe and FeSn, at 1.7 and 2.6 times the measured."}, "notes": ["BoltzTraP2 interpolated the bands from 708 irreducible k-points. The sums over the Fermi surface are at 300 K, without spin–orbit coupling. The plasma frequency is Drude's, unscreened. All electrons are taken to have one mean free path λ, which isn't calculated. Correlations that make electrons heavier are left out.", "These are the figures of the magnetic order that is given, and can change much with that order.", "The remaining notes are on the crystal's structure and ground state.", "A non-collinear magnetic order, of which none was calculated, may be lower.", "r²SCAN can give a metal moments that are too large, or that the real one lacks, and can choose the wrong order."], "values": {"plasma_frequency_eV": 3.13, "rms_fermi_velocity_1e5_m_per_s": 3.95, "resistivity_times_mean_free_path_1e-16_ohm_m2": 22.7, "lowest_plasma_frequency_eV": 2.71, "highest_plasma_frequency_eV": 3.33, "resistivity_times_mean_free_path_along_best_axis_1e-16_ohm_m2": 21.1, "resistivity_times_mean_free_path_along_worst_axis_1e-16_ohm_m2": 26.8, "spin_polarisation_of_current_percent": -41}, "structure": {"cell": {"a": 6.986, "c": 4.528}, "sites": [["Hf", "8h", 0.1977, 0.3941, 0], ["V", "2a", 0, 0, 0], ["N", "8h", 0.0981, 0.7003, 0]], "relaxed_in": "r²SCAN", "starting_structure": "a guess, made by putting other elements into a known structure and scaling its cell"}, "ground_state": {"method": "r²SCAN", "program": "dft", "energy_above_hull_meV_per_atom": 114, "magnetic_order": "ferromagnetic"}, "notes_on_the_results": {"notes": ["The plasma frequency is 3.33 eV in the ab plane and 2.71 along c, with a root mean square of 3.13.", "The resistivity times λ is 21.1 × 10⁻¹⁶ Ω m² in the ab plane and 26.8 along c, with a harmonic mean of 22.7.", "The mean plasma frequency is 1.70 eV for the majority spin and 2.63 eV for the minority spin, which add in squares. In these sums the two spins have 0.06 and 0.24 states per eV and atom, with root-mean-square velocities of 4.77 and 3.71 × 10⁵ m/s. With one relaxation time, the current's spin polarisation is 41%, in favour of the minority spin."]}, "run_times": {"this_property": ["r²SCAN single point with band energies, 5 runs (9 atoms, 864 k-points, spin-polarised): from 16 s (bands at 94 k-points) to 31 s (bands at 708 k-points) on 16 vCPUs (AMD EPYC), summing to 2.1 min.", "BoltzTraP2, band interpolation and Boltzmann transport, 3 runs (9 atoms, 7 bands): from 5 s (94 irreducible k-points) to 8 s (708 irreducible k-points) on 4 vCPUs (AMD EPYC), summing to 19 s.", "Together these used 36 vCPU-minutes."]}}